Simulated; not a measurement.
{"formula": "LaPd2Al4Si", "space_group": "P4/nmm", "property": "orbital make-up of the electronic states", "method": {"name": "r²SCAN, with Löwdin's projections of the states", "program": "our DFT code", "known_error": "In our tests on 61 crystals, our DFT code and VASP agreed within 0.05 eV on a centre and 1 point on a share nine times in ten, but another choice of orbitals often changes a share by 10 to 60% of itself, and typically moves a centre by 0.1 eV, or by 0.3 for an early metal's d and 0.7 for a metal's p."}, "notes": ["Our DFT code projects the states on free atoms' orbitals, made orthogonal by Löwdin's method, and our own script averages over energy, so counts and shares are approximate.", "A shell's centre is the mean energy of the middle 80% of its filled states, over all its element's atoms, and its marks are the means around their 10% and 90% points. Its count includes its share of the bonds, so a formally empty shell has one too.", "Energies are from the Fermi level, and states are counted down to −12 eV, or −17 for La 5d, Al 3p and Si 3p. A shell may have gaps between its marks, so its centre is a mean and needn't be a level. Weight in a distant band can pull a mark far out, and the centre too.", "Densities of states are of both spins, and are converged to about 5%, except beside narrow peaks and in dips. Those at the Fermi level are averaged over about 0.1 eV, so beside a steep edge they take in its tail.", "The rest of the states lies in shells that aren't named, such as most elements' outer s, or in no orbital, as between the atoms. Most metals' empty p shells aren't projected on, so their neighbours' counts and shares take in part of that weight.", "The d shell of La is wide enough to take in part of the neighbours' states, so its weight in the filled states and at the Fermi level can be too high.", "The f shell of La is empty in the free atom, so its count is mixed in from other states, and its weight in the filled states and at the Fermi level depends much on the projection."], "structure": {"origin_choice": 2, "cell": {"a": 5.98, "c": 8.281}, "sites": [["La", "2a", 0.75, 0.25, 0], ["Pd", "2b", 0.75, 0.25, 0.5], ["Pd", "2c", 0.25, 0.25, 0.1461], ["Al", "8j", 0.0058, 0.0058, 0.3287], ["Si", "2c", 0.25, 0.25, 0.8532]], "relaxed_in": "r²SCAN", "starting_structure": "a guess, made by putting other elements into another crystal's structure, and relaxing or resizing it with learned potentials"}, "values": {"filled_shells": {"La 5d": {"electrons_per_atom": 2.2, "centre_eV": -2.55, "lower_mark_eV": -6.7, "upper_mark_eV": -0.3}, "La 4f": {"electrons_per_atom": 0.2, "centre_eV": -1.87, "lower_mark_eV": -4.8, "upper_mark_eV": -0.2}, "Pd 4d": {"electrons_per_atom": 9.3, "centre_eV": -4.12, "lower_mark_eV": -5.5, "upper_mark_eV": -2.6}, "Al 3p": {"electrons_per_atom": 2.0, "centre_eV": -3.42, "lower_mark_eV": -7.6, "upper_mark_eV": -0.6}, "Si 3p": {"electrons_per_atom": 3.0, "centre_eV": -2.99, "lower_mark_eV": -6.1, "upper_mark_eV": -0.8}}, "states_at_the_fermi_level_per_eV_per_atom": 0.38, "mean_states_per_eV_per_atom_in_ranges_from_the_fermi_level": {"−1.5 to 0 eV": 0.42, "−0.3 to 0 eV": 0.39, "0 to 0.3 eV": 0.35, "0 to 1.5 eV": 0.25}, "shares_at_the_fermi_level_percent": {"Al 3p": 45, "La 5d": 22, "Pd 4d": 9, "Si 3p": 9, "La 4f": 3, "the rest": 13}, "states_at_the_fermi_level_per_eV_per_atom_of_its_element": {"La 5d": 0.67, "La 4f": 0.096, "Pd 4d": 0.14, "Al 3p": 0.34, "Si 3p": 0.26}}, "ground_state": {"method": "r²SCAN", "program": "our DFT code", "energy_above_hull_meV_per_atom": 0, "magnetic_order": "none"}, "notes_on_the_results": {"notes": ["Within 1.5 eV of the Fermi level the density of states, per eV and atom and averaged over about 0.1 eV, is highest (0.50) at −1.45 eV. It stays above half of that from −2.48 to +0.47 eV, which reaches beyond those 1.5 eV. Within 1.5 eV of the Fermi level it is lowest (0.17) at +1.20 eV."]}, "run_times": {"this_property": ["Our DFT code, r²SCAN single point with density of states (16 atoms, 180 k-points, 968-point k-mesh for the density of states): 20 s on 16 vCPUs (AMD EPYC)."]}}